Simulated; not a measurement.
{"material": "Fm-3m PbS(111) on P6₃mc CdS(0001)A", "family": "junctions of semiconductors and insulators", "design": {"substrate": "CdS", "film": "PbS", "fit": 1}, "method": "One abrupt interface between two stoichiometric slabs in vacuum, at 0 K, with the film strained to the substrate. Indices are on the axes of each space group's standard setting. Each crystal was relaxed beforehand in r²SCAN+rVV10 in VASP. The learned potential PET-MAD ranked its faces and endings, and with D3 chose the arrangement, and but for magnetic metals and some other magnets set the film's thinning and inner displacements and each slab's far face, which DFT holds as they are. r²SCAN+rVV10 in our DFT code (PAW, 480 eV, dipole correction) relaxed up to 6 Å on each side of the interface, and the same atoms of each slab alone, for up to three pairs of endings. The values are those of the pair with the highest work of separation less the cost of its two cuts, which is the potential's less what the bare slabs gain in DFT. Band edges are those of the unstrained bulk crystals in HSE06, plus any spin–orbit shift, lined up by the atoms' potentials in each slab's middle, and followed to the interface along any field there. The spin–orbit shifts of PbS are HSE06's own, on that build. They're how far the whole zone's edges move, against the mean potential, when the coupling is turned on. The spin–orbit shifts of CdS are from r²SCAN in VASP.", "check_against_measurements": {"summary": "The valence offsets were compared with published measurements on 103 pairs, whatever face was measured, and the conduction offsets on 40, many of them derived from measured gaps. They were 0.91 and 0.93 eV off (root mean square). Half of the valence offsets were within 0.38 eV, but 19 missed by over 1 eV, and the worst by 3.9 eV. Sorted afterwards, those with a face that is said to be made neutral by a partly filled plane, or with a warning of a field, did no better than predicting no change, and those with a gap of over 6 eV were about 1.2 eV off. The work and the dipole are unchecked. About a fifth of the library was added after this comparison: most of its magnets, ordered alloys and semimetals, every crystal of over 24 atoms, and those with Pr, Nd or a noble gas.", "properties": {"valence offset": {"bar": "missed, with a mean error in a change of 0.92 eV, against a bar of 0.35 and 1.76 for predicting no change", "least_change_taken_as_resolved": "0.95 eV"}, "conduction offset": {"bar": "missed, with a mean error in a change of 0.70 eV, against a bar of 0.35 and 1.42 for predicting no change", "least_change_taken_as_resolved": "0.95 eV"}}}, "known_limit": "Our DFT code often warns that a k-mesh, which is shifted off Γ, lacks the crystal's symmetry. For 107 bulk crystals with that warning, the HSE06 gaps were within 0.1 eV of VASP's. Its effect on the slabs is untested.", "warnings": ["Nothing tests how far the two crystals would react in time, or whether this interface could be grown. Other faces, endings or oxygen contents can give very different values."], "caution": "Some of these results are doubtful; see the notes after them.", "substrate": {"formula": "CdS", "space_group": "P6_3mc", "lattice_lengths_A": [4.149, 4.149, 6.761], "face": "(0001)A", "cells_in_the_ending": 4, "outer_planes_before_relaxing": "Cd₃, S₄ at 0.8 Å", "on_the_relaxed_bare_face": "each element's outermost atom lies at a depth of 0.0 Å for Cd and 0.1 Å for S", "hse06_gap_eV": 2.19, "r2scan_rvv10_gap_without_spin_orbit_coupling_eV": 1.59, "spin_orbit_coupling_included": true, "bare_ionisation_energy_eV": 6.08, "bare_electron_affinity_eV": 3.89}, "film": {"formula": "PbS", "space_group": "Fm-3m", "lattice_lengths_A": [5.944, 5.944, 5.944], "face": "(111)", "cells_in_the_ending": 2, "outer_planes_before_relaxing": "Pb, S₂ at 1.7 Å", "on_the_relaxed_bare_face": "each element's outermost atom lies at a depth of 0.0 Å for Pb and 1.3 Å for S", "note": "The lattice lengths are the unstrained crystal's, and the bare levels the strained film's.", "hse06_gap_eV": 0.3, "r2scan_rvv10_gap_without_spin_orbit_coupling_eV": 0.59, "spin_orbit_coupling_included": true, "bare_ionisation_energy_eV": 3.97, "bare_electron_affinity_eV": 3.67}, "fit": "4 cells of PbS(111) on 4 of CdS(0001)A, with [10-1] along [11-20], in 59.6 Å² and 112 atoms; the film is strained by −1.3% and −1.3% in the plane and +1.6% along its normal", "values": {"valence_offset_eV": 1.65, "conduction_offset_eV": -0.24, "work_of_separation_J_per_m2": 0.63, "shortest_distance_across_A": 2.57, "interface_dipole_eV": -0.46, "alignment": "straddling (type I), with the lower conduction edge in PbS and the higher valence edge in PbS"}, "standard_errors": {}, "definitions": {"valence_offset_eV": "The film's valence edge less the substrate's.", "conduction_offset_eV": "The film's conduction edge less the substrate's.", "work_of_separation_J_per_m2": "The energy to part the interface into two relaxed slabs, with the film still strained.", "shortest_distance_across_A": "The shortest distance between an atom of the substrate and one of the film.", "interface_dipole_eV": "How far joining raises the film's levels against the substrate's, from where a common vacuum level puts them."}, "search": ["the learned potential PET-MAD, with D3's dispersion, relaxed 32 placings of 2 pairs of endings, and has a work of separation of 0.66 J/m² for this one", "CdS(0001)A is made neutral by a partly filled outer plane, and ends, before relaxing and in 4 cells of its face, in Cd₃, S₄ at 0.8 Å", "PbS(111) is made neutral by a partly filled outer plane, and ends, before relaxing and in 2 cells of its face, in Pb, S₂ at 1.7 Å"], "other_endings": ["in the same DFT with CdS ending in S, Cd₄ at 2.5 Å, which ranks 0.36 J/m² behind: valence offset +2.01 eV, conduction offset +0.12 eV, dipole −0.67 eV and work of separation 0.30 J/m², with a bare ionisation energy of 6.66 eV for CdS and Pb–S nearest across (its joined cell's furthest atom, of S, moved 2.15 Å; less sure, for charge in r²SCAN's own bands, a rearranged joined cell and a rearranged bare slab)"], "bonding": "shortest distance across 2.57 Å (S–Cd, the film's atom first); contacts within 1.17 times their covalent radii and 0.7 Å of both atoms' shortest: S–Cd 3.4 per nm² at 2.57 Å, Pb–Cd 6.7 per nm² at 3.26–3.38 Å", "structure": {"cell_A": [[8.298, 0.0, 0.0], [-4.149, 7.187, 0.0], [0.0, 0.0, 60.48]], "symbols": "Cd S S S S Cd Cd Cd Cd S S S S Cd Cd Cd Cd S S S S Cd Cd Cd Cd S S S S Cd Cd Cd Cd S S S S Cd Cd Cd Cd S S S S Cd Cd Cd Cd S S S S Cd Cd Cd Pb S S Pb Pb S S Pb Pb S S Pb Pb S S Pb Pb S S Pb Pb S S Pb Pb S S Pb Pb S S Pb Pb S S Pb Pb S S Pb Pb S S Pb Pb S S Pb Pb S S Pb Pb S S Pb", "substrate_atoms": 56, "positions_from_the_learned_potential_A": [[-0.06, 2.4, 6.55], [6.32, 1.29, 7.85], [4.14, 4.8, 7.48], [1.91, 1.29, 7.85], [-0.01, 4.65, 7.85], [2.19, 5.94, 8.51], [4.1, 2.54, 8.51], [-2.22, 5.96, 8.52], [-0.03, 2.43, 9.25], [2.07, 5.99, 11.12], [4.15, 2.39, 11.12], [-2.07, 5.99, 11.13], [0.0, 2.39, 11.62], [6.22, 1.2, 12.04], [4.15, 4.79, 12.04], [2.07, 1.2, 12.04], [-0.0, 4.79, 12.04], [6.22, 1.2, 14.58], [4.15, 4.79, 14.58], [2.07, 1.2, 14.58], [-0.0, 4.79, 14.58], [2.07, 5.99, 15.42], [4.15, 2.4, 15.42], [-2.07, 5.99, 15.42], [-0.0, 2.4, 15.42], [2.07, 5.99, 17.96], [4.15, 2.4, 17.96], [-2.07, 5.99, 17.96], [-0.0, 2.4, 17.96], [6.22, 1.2, 18.8], [4.15, 4.79, 18.8], [2.07, 1.2, 18.8], [-0.0, 4.79, 18.8], [6.22, 1.2, 21.34], [4.15, 4.79, 21.34], [2.07, 1.2, 21.34], [-0.0, 4.79, 21.34], [2.07, 5.99, 22.18], [4.15, 2.4, 22.18], [-2.07, 5.99, 22.18], [-0.0, 2.4, 22.18], [2.08, 6.08, 24.69], [4.19, 2.33, 24.73], [-2.06, 6.0, 24.8], [-0.03, 2.33, 24.73], [6.23, 1.2, 25.79], [4.06, 4.73, 25.39], [2.08, 1.29, 25.6], [0.11, 4.73, 25.38], [6.24, 1.31, 28.28], [3.95, 4.87, 27.95], [2.09, 1.2, 28.16], [0.22, 4.87, 27.95], [4.19, 2.66, 29.01], [-2.07, 5.77, 27.7], [-0.01, 2.66, 29.01], [4.17, 4.35, 53.93], [-2.05, 5.58, 52.62], [0.02, 2.24, 52.38], [2.09, 3.3, 50.74], [4.17, 6.94, 50.72], [4.17, 4.62, 48.93], [2.09, 0.88, 49.03], [0.02, 2.15, 47.22], [-2.06, 5.74, 47.22], [2.09, 3.35, 45.48], [4.17, 6.94, 45.48], [2.09, 0.95, 43.74], [4.17, 4.55, 43.74], [0.02, 2.15, 41.99], [-2.06, 5.74, 41.99], [4.17, 6.94, 40.25], [6.24, 3.35, 40.25], [2.09, 0.95, 38.51], [4.17, 4.55, 38.51], [-2.06, 5.74, 36.76], [0.02, 2.15, 36.76], [4.16, 6.94, 35.05], [6.24, 3.35, 35.06], [4.19, 4.48, 33.31], [2.09, 0.98, 33.16], [-2.06, 5.72, 31.54], [0.02, 2.16, 31.55], [4.05, 6.79, 30.12], [0.02, 4.35, 53.93], [2.09, 5.58, 52.62], [4.17, 2.24, 52.38], [6.24, 3.3, 50.74], [0.02, 6.94, 50.72], [0.02, 4.62, 48.93], [6.24, 0.88, 49.03], [4.17, 2.15, 47.22], [2.09, 5.74, 47.22], [6.24, 3.35, 45.48], [0.02, 6.94, 45.48], [6.24, 0.95, 43.74], [0.02, 4.55, 43.74], [4.17, 2.15, 41.99], [2.09, 5.74, 41.99], [0.02, 6.94, 40.25], [2.09, 3.35, 40.25], [6.24, 0.95, 38.51], [0.02, 4.55, 38.51], [2.09, 5.74, 36.76], [4.17, 2.15, 36.76], [0.02, 6.94, 35.05], [2.09, 3.36, 35.05], [-0.01, 4.48, 33.31], [6.24, 0.97, 33.26], [2.09, 5.69, 31.68], [4.16, 2.17, 31.55], [0.13, 6.8, 30.12]], "relaxed_positions_A": [[-0.06, 2.4, 6.55], [6.32, 1.29, 7.85], [4.14, 4.8, 7.48], [1.91, 1.29, 7.85], [-0.01, 4.65, 7.85], [2.19, 5.94, 8.51], [4.1, 2.54, 8.51], [-2.22, 5.96, 8.52], [-0.03, 2.43, 9.25], [2.07, 5.99, 11.12], [4.15, 2.39, 11.12], [-2.07, 5.99, 11.13], [0.0, 2.39, 11.62], [6.22, 1.2, 12.04], [4.15, 4.79, 12.04], [2.07, 1.2, 12.04], [0.0, 4.79, 12.04], [6.22, 1.2, 14.58], [4.15, 4.79, 14.58], [2.07, 1.2, 14.58], [0.0, 4.79, 14.58], [2.07, 5.99, 15.42], [4.15, 2.4, 15.42], [-2.07, 5.99, 15.42], [0.0, 2.4, 15.42], [2.07, 5.99, 17.96], [4.15, 2.4, 17.96], [-2.07, 5.99, 17.96], [0.0, 2.4, 17.96], [6.22, 1.2, 18.8], [4.15, 4.79, 18.8], [2.07, 1.2, 18.8], [0.0, 4.79, 18.8], [6.22, 1.2, 21.34], [4.15, 4.79, 21.34], [2.07, 1.2, 21.34], [0.0, 4.79, 21.34], [2.07, 5.99, 22.18], [4.15, 2.4, 22.18], [-2.07, 5.99, 22.18], [0.0, 2.4, 22.18], [2.07, 6.07, 24.68], [4.18, 2.33, 24.71], [-2.08, 5.99, 24.77], [-0.03, 2.33, 24.71], [6.22, 1.2, 25.79], [4.06, 4.73, 25.41], [2.07, 1.26, 25.62], [0.08, 4.73, 25.4], [6.23, 1.35, 28.28], [3.92, 4.91, 27.94], [2.09, 1.2, 28.16], [0.23, 4.9, 27.94], [4.17, 2.69, 29.03], [-2.07, 5.75, 27.89], [0.01, 2.69, 29.02], [4.17, 4.34, 53.95], [-2.05, 5.57, 52.65], [0.02, 2.23, 52.4], [2.1, 3.3, 50.76], [4.17, 6.93, 50.75], [4.17, 4.61, 48.95], [2.1, 0.88, 49.06], [0.02, 2.14, 47.25], [-2.06, 5.74, 47.25], [2.09, 3.34, 45.5], [4.17, 6.94, 45.5], [2.09, 0.95, 43.76], [4.17, 4.54, 43.76], [0.02, 2.14, 42.02], [-2.06, 5.74, 42.02], [4.17, 6.94, 40.27], [6.24, 3.34, 40.27], [2.09, 0.95, 38.53], [4.17, 4.54, 38.53], [-2.06, 5.74, 36.79], [0.02, 2.14, 36.79], [4.16, 6.94, 35.04], [6.24, 3.34, 35.09], [4.21, 4.48, 33.35], [2.09, 0.97, 33.18], [-2.06, 5.7, 31.5], [0.01, 2.18, 31.54], [4.02, 6.83, 30.19], [0.02, 4.34, 53.95], [2.1, 5.57, 52.65], [4.17, 2.23, 52.4], [6.24, 3.3, 50.76], [0.02, 6.93, 50.75], [0.02, 4.61, 48.95], [6.24, 0.88, 49.06], [4.17, 2.14, 47.25], [2.09, 5.74, 47.25], [6.24, 3.34, 45.5], [0.02, 6.94, 45.5], [6.24, 0.95, 43.76], [0.02, 4.54, 43.76], [4.17, 2.14, 42.02], [2.09, 5.74, 42.02], [0.02, 6.94, 40.27], [2.09, 3.34, 40.27], [6.24, 0.95, 38.53], [0.02, 4.54, 38.53], [2.09, 5.74, 36.79], [4.17, 2.14, 36.79], [0.02, 6.94, 35.04], [2.09, 3.35, 35.03], [-0.01, 4.48, 33.35], [6.24, 0.96, 33.33], [2.09, 5.67, 31.73], [4.15, 2.18, 31.54], [0.17, 6.83, 30.18]], "largest_force_eV_per_A": 0.028}, "notes_on_the_results": {"warnings": ["Alone, the slab of CdS carries a field, by which its bare levels were moved 0.22 eV.", "CdS's bare levels, and so the dipole, are those of its partly filled plane, and may be far from a real surface's. So may the line-up, where the crystals hardly bond.", "PbS's bare levels, and so the dipole, are those of its partly filled plane, and may be far from a real surface's. So may the line-up, where the crystals hardly bond.", "Spin–orbit coupling may close or invert PbS's gap, so its edges may be out by a few tenths of an eV.", "The comparison with measurements had no search of the whole zone, and took every spin–orbit shift from r²SCAN, so it doesn't test how the edges of PbS are found here."]}, "run_times": ["structure search with the learned potential PET-MAD and D3 (112 atoms): 325 s on 16 vCPUs (AMD EPYC).", "r²SCAN+rVV10 potentials and edges of a bulk crystal in our DFT code, 2 runs (2 to 4 atoms): 5 s each on 16 vCPUs (AMD EPYC, Intel Xeon).", "HSE06 band edges of a bulk crystal in our DFT code, 2 runs (2 to 4 atoms): 8 to 23 s each on 16 vCPUs (AMD EPYC, Intel Xeon).", "r²SCAN+rVV10 relaxation of a slab in our DFT code, 5 runs (56 to 112 atoms): 37 to 200 s each on 16 vCPUs (AMD EPYC, Intel Xeon).", "r²SCAN+rVV10 single point of a slab in our DFT code, 5 runs (56 to 112 atoms): 69 to 471 s each on 16 vCPUs (AMD EPYC, Intel Xeon).", "HSE06 band edges of CdS, at listed points and over the zone, in our DFT code (4 atoms): 12 s on 16 vCPUs (AMD EPYC).", "HSE06 band edges of PbS, at listed points and over the zone, in our DFT code (2 atoms): 9 s on 16 vCPUs (AMD EPYC).", "HSE06 band edges of PbS over the zone, without and with spin–orbit coupling, each started from r²SCAN, in our DFT code (2 atoms): 54 s on 16 vCPUs (Intel Xeon)."]}